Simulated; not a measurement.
{"series": "Zn clusters on TiN(111), with a full layer of O in the places of the next N", "what_changes": "the number of atoms", "about": "These values are gathered from the members' own records, and the series may have further members that aren't given here. A pair of members is compared in the methods that have both. The methods disagree on it if two put it in opposite orders, each by more than any stated margin, and it's otherwise too close to tell if one is within that margin. Signs are counted likewise. A percentage is null where the mean size is within the margin. Agreement between methods doesn't show that they're right.", "quantities": [{"quantity": "heaped less flat, for the whole cluster (positive if flat is lower), in eV", "methods_and_checks": ["Slab DFT in our DFT code, on the lowest flat and heaped clusters that a search with learned potentials and DFT found. Each semilocal method relaxed those, and any hybrid's or VASP's values are single points. A positive binding is a gain. One that breaks or much stretches a bond of the slab counts as reacted, and is used only where no other was found, or where most clusters react. A cluster is heaped if an atom sits on top of others, or stands over 1.2 Å above one and clearly further from the slab, so an upright one counts. Any other is called flat, and can be tilted, puckered or even three-dimensional. Either may be a saddle. This method missed our own marks against measurements. In r²SCAN+rVV10, dimers' binding on metals had a median error of 47% (0.09 eV; always guessing the measured median gives 34%), too strong in 6 of 14, with the right sign in 10 of 11 changes over 0.1 eV. Lone atoms' binding, nearly all on metals, had a median error of 26% (0.53 eV; always guessing the measured median gives 15%), too strong in 21 of 26, with the right sign in 48 of 62 changes over 0.1 eV. Whether the flat cluster of six is the lower gave the observed wetting in 50 of 59 pairs, and wrongly said 'wets' in 9 and 'does not wet' in 0, while guessing that metals alone are wetted gets 50. No nitride, silica or passivated face was among these. The search can miss a form's lowest cluster, and the slab, its mesh or a sheet's cell can be too small. A search of twice the effort from another seed, on 25 random pairs whose surface mostly stays intact, ended over 0.1 eV lower for 8 of 129 structures and as much higher for 1 (by at most 1.2 eV, or 11% of that one's binding against free atoms). It found 6 forms that the first hadn't, and missed 3. With a denser mesh (and a metal one layer thicker) or a wider sheet, the binding per atom of 12 clusters of four against free atoms moved by at most 0.09 eV (2%). Heaped less flat moved by at most 0.11 eV (10% of its mean size), but for one case whose new search missed the lowest heap, by 2.0 eV."], "members": [{"member": "2 atoms", "r²SCAN+rVV10": 0.29, "RPBE": -0.11, "PBEsol": 0.23}, {"member": "3 atoms", "note": "Its flat form's atoms differ in height by 1.1 Å, so that form isn't a level layer. Its heaped form is an upright chain, and not a compact mound.", "r²SCAN+rVV10": 1.12, "RPBE": 0.36, "PBEsol": 0.9}, {"member": "4 atoms", "note": "Its own record lists doubts.", "r²SCAN+rVV10": 0.76, "RPBE": 0.51, "PBEsol": 0.57}, {"member": "5 atoms", "note": "Its own record lists doubts.", "r²SCAN+rVV10": 0.02, "RPBE": 0.84, "PBEsol": -0.13}, {"member": "6 atoms", "note": "Its own record lists doubts.", "r²SCAN+rVV10": -0.07, "RPBE": 0.67, "PBEsol": -0.09}], "agreement": {"margin": 0.05, "all methods": {"on_each_member's_sign": {"agree": 2, "disagree": 3}, "on_each_pair's_order": {"agree": 2, "disagree": 7, "too_close_to_tell": 1}}, "RPBE against r²SCAN+rVV10": {"on_each_member's_sign": {"agree": 2, "disagree": 2, "too_close_to_tell": 1}, "on_each_pair's_order": {"agree": 3, "disagree": 7}, "mean_difference": 0.03, "mean_absolute_difference_as_percent_of_the_mean_size": 131.4, "mean_absolute_difference_in_changes_between_members_as_percent_of_their_mean_size": 137.8}, "PBEsol against r²SCAN+rVV10": {"on_each_member's_sign": {"agree": 4, "disagree": 0, "too_close_to_tell": 1}, "on_each_pair's_order": {"agree": 9, "disagree": 0, "too_close_to_tell": 1}, "mean_difference": -0.128, "mean_absolute_difference_as_percent_of_the_mean_size": 28.3, "mean_absolute_difference_in_changes_between_members_as_percent_of_their_mean_size": 17.0}}}, {"quantity": "binding of the last atom, against a lone adatom, in eV", "methods_and_checks": ["Slab DFT in our DFT code, on the lowest flat and heaped clusters that a search with learned potentials and DFT found. Each semilocal method relaxed those, and any hybrid's or VASP's values are single points. A positive binding is a gain. One that breaks or much stretches a bond of the slab counts as reacted, and is used only where no other was found, or where most clusters react. A cluster is heaped if an atom sits on top of others, or stands over 1.2 Å above one and clearly further from the slab, so an upright one counts. Any other is called flat, and can be tilted, puckered or even three-dimensional. Either may be a saddle. This method missed our own marks against measurements. In r²SCAN+rVV10, dimers' binding on metals had a median error of 47% (0.09 eV; always guessing the measured median gives 34%), too strong in 6 of 14, with the right sign in 10 of 11 changes over 0.1 eV. Lone atoms' binding, nearly all on metals, had a median error of 26% (0.53 eV; always guessing the measured median gives 15%), too strong in 21 of 26, with the right sign in 48 of 62 changes over 0.1 eV. Whether the flat cluster of six is the lower gave the observed wetting in 50 of 59 pairs, and wrongly said 'wets' in 9 and 'does not wet' in 0, while guessing that metals alone are wetted gets 50. No nitride, silica or passivated face was among these. The search can miss a form's lowest cluster, and the slab, its mesh or a sheet's cell can be too small. A search of twice the effort from another seed, on 25 random pairs whose surface mostly stays intact, ended over 0.1 eV lower for 8 of 129 structures and as much higher for 1 (by at most 1.2 eV, or 11% of that one's binding against free atoms). It found 6 forms that the first hadn't, and missed 3. With a denser mesh (and a metal one layer thicker) or a wider sheet, the binding per atom of 12 clusters of four against free atoms moved by at most 0.09 eV (2%). Heaped less flat moved by at most 0.11 eV (10% of its mean size), but for one case whose new search missed the lowest heap, by 2.0 eV."], "members": [{"member": "2 atoms", "r²SCAN+rVV10": 1.15, "RPBE": 0.03, "PBEsol": 1.14}, {"member": "3 atoms", "note": "Its flat form's atoms differ in height by 1.1 Å, so that form isn't a level layer. Its heaped form is an upright chain, and not a compact mound.", "r²SCAN+rVV10": 1.22, "RPBE": 0.62, "PBEsol": 1.13}, {"member": "4 atoms", "note": "Its own record lists doubts.", "r²SCAN+rVV10": 0.96, "RPBE": 0.46, "PBEsol": 0.88}, {"member": "5 atoms", "note": "Its own record lists doubts.", "r²SCAN+rVV10": 0.66, "RPBE": 0.22, "PBEsol": 0.74}, {"member": "6 atoms", "note": "Its own record lists doubts.", "r²SCAN+rVV10": 1.09, "RPBE": 0.3, "PBEsol": 0.98}], "agreement": {"margin": 0.05, "all methods": {"on_each_member's_sign": {"agree": 4, "disagree": 0, "too_close_to_tell": 1}, "on_each_pair's_order": {"agree": 5, "disagree": 4, "too_close_to_tell": 1}}, "RPBE against r²SCAN+rVV10": {"on_each_member's_sign": {"agree": 4, "disagree": 0, "too_close_to_tell": 1}, "on_each_pair's_order": {"agree": 6, "disagree": 4}, "mean_difference": -0.69, "mean_absolute_difference_as_percent_of_the_mean_size": 67.9, "mean_absolute_difference_in_changes_between_members_as_percent_of_their_mean_size": 126.0}, "PBEsol against r²SCAN+rVV10": {"on_each_member's_sign": {"agree": 5, "disagree": 0}, "on_each_pair's_order": {"agree": 9, "disagree": 0, "too_close_to_tell": 1}, "mean_difference": -0.042, "mean_absolute_difference_as_percent_of_the_mean_size": 7.3, "mean_absolute_difference_in_changes_between_members_as_percent_of_their_mean_size": 35.1}}}, {"quantity": "energy per atom over the bulk metal, in eV", "methods_and_checks": ["Slab DFT in our DFT code, on the lowest flat and heaped clusters that a search with learned potentials and DFT found. Each semilocal method relaxed those, and any hybrid's or VASP's values are single points. A positive binding is a gain. One that breaks or much stretches a bond of the slab counts as reacted, and is used only where no other was found, or where most clusters react. A cluster is heaped if an atom sits on top of others, or stands over 1.2 Å above one and clearly further from the slab, so an upright one counts. Any other is called flat, and can be tilted, puckered or even three-dimensional. Either may be a saddle. This method missed our own marks against measurements. In r²SCAN+rVV10, dimers' binding on metals had a median error of 47% (0.09 eV; always guessing the measured median gives 34%), too strong in 6 of 14, with the right sign in 10 of 11 changes over 0.1 eV. Lone atoms' binding, nearly all on metals, had a median error of 26% (0.53 eV; always guessing the measured median gives 15%), too strong in 21 of 26, with the right sign in 48 of 62 changes over 0.1 eV. Whether the flat cluster of six is the lower gave the observed wetting in 50 of 59 pairs, and wrongly said 'wets' in 9 and 'does not wet' in 0, while guessing that metals alone are wetted gets 50. No nitride, silica or passivated face was among these. The search can miss a form's lowest cluster, and the slab, its mesh or a sheet's cell can be too small. A search of twice the effort from another seed, on 25 random pairs whose surface mostly stays intact, ended over 0.1 eV lower for 8 of 129 structures and as much higher for 1 (by at most 1.2 eV, or 11% of that one's binding against free atoms). It found 6 forms that the first hadn't, and missed 3. With a denser mesh (and a metal one layer thicker) or a wider sheet, the binding per atom of 12 clusters of four against free atoms moved by at most 0.09 eV (2%). Heaped less flat moved by at most 0.11 eV (10% of its mean size), but for one case whose new search missed the lowest heap, by 2.0 eV."], "members": [{"member": "2 atoms", "r²SCAN+rVV10": 0.95, "RPBE": 0.71, "PBEsol": 0.95}, {"member": "3 atoms", "note": "Its flat form's atoms differ in height by 1.1 Å, so that form isn't a level layer. Its heaped form is an upright chain, and not a compact mound.", "r²SCAN+rVV10": 0.74, "RPBE": 0.51, "PBEsol": 0.77}, {"member": "4 atoms", "note": "Its own record lists doubts.", "r²SCAN+rVV10": 0.69, "RPBE": 0.45, "PBEsol": 0.73}, {"member": "5 atoms", "note": "Its own record lists doubts.", "r²SCAN+rVV10": 0.73, "RPBE": 0.46, "PBEsol": 0.74}, {"member": "6 atoms", "note": "Its own record lists doubts.", "r²SCAN+rVV10": 0.68, "RPBE": 0.46, "PBEsol": 0.71}], "agreement": {"margin": 0.04, "all methods": {"on_each_member's_sign": {"agree": 5, "disagree": 0}, "on_each_pair's_order": {"agree": 5, "disagree": 0, "too_close_to_tell": 5}}, "RPBE against r²SCAN+rVV10": {"on_each_member's_sign": {"agree": 5, "disagree": 0}, "on_each_pair's_order": {"agree": 6, "disagree": 0, "too_close_to_tell": 4}, "mean_difference": -0.24, "mean_absolute_difference_as_percent_of_the_mean_size": 31.7, "mean_absolute_difference_in_changes_between_members_as_percent_of_their_mean_size": 18.6}, "PBEsol against r²SCAN+rVV10": {"on_each_member's_sign": {"agree": 5, "disagree": 0}, "on_each_pair's_order": {"agree": 5, "disagree": 0, "too_close_to_tell": 5}, "mean_difference": 0.022, "mean_absolute_difference_as_percent_of_the_mean_size": 2.9, "mean_absolute_difference_in_changes_between_members_as_percent_of_their_mean_size": 16.9}}}]}